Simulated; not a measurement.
{"property": "cleavage", "host": "SnO2", "host_structure": "rutile-type", "plane": "(1 0 0)", "series": ["The cleavage of rutile-type SnO2", "The cleavage of rutile-type crystals on (1 0 0)"], "definition": "The work of separation is the energy to part the crystal at a cut, per unit area, and so is the sum of the two new faces' energies. The rigid one moves the two sides apart with no atom relaxed, and the traction is its slope with the opening. The cut is the one with the lowest relaxed work that was found in the plane's own cell, and the lowest work also counts any wider cell that was searched. Griffith's toughness is the stress intensity at which a sharp mode-I crack on this plane releases the lowest work, by anisotropic elasticity in plane strain. It is given as a range over the directions of the crack's front. It leaves out lattice trapping and plastic flow, so a ductile metal's real toughness is far higher. The z axis is the plane's normal, so a slab's upper face is (1 0 0).", "method": "r²SCAN in VASP 6.6.1 (a patched build), on 24 atoms that are 19.0 Å thick, in a cell of 3.20 × 4.76 Å, with about 12.5 Å of vacuum once they're apart. The learned potential PET-MAD ranked 5 cuts of the plane's own cell, and searched the lowest for other forms, in 70 relaxations from shakes and bursts of heat. It searched 3 doubled cells and the 2×2 one likewise, for reconstructions and stepped cuts, in 4366 more. r²SCAN then relaxed the starts that are listed, and every value and structure here is DFT's. No atom was added or removed, and a reconstruction of a longer period would be missed. Forms in which N or O pairs as in a molecule were left out, where there was any other. Proposed forms in which a layer peels off were left out, since in a metastable crystal they begin another phase. So were clean faces on which the search's heat or hard shakes had put an atom on another element's site, or sunk one metal below another, which takes diffusion. The slab's middle, with 6 of its atoms, was held as in the crystal. The rest was relaxed on 15 k-points, and the energy is on 32 k-points, with Gaussian smearing of 0.07 eV and, where its faces differ, a dipole correction. A relaxation had that only if the slab has a gap and its two vacuum levels differ by over 1 eV. The closed cell has the same points in the plane, and its cut was opened by lengthening its third vector. All values are from plane waves to 600 eV and the PAW datasets Sn_d_GW and O_GW_new. Stresses were corrected for the basis's Pulay stress. Moments, parallel on each face, were tried on the atoms that lose bonds, in the rigid cut and in any low slab with a gap under 0.6 eV. A magnetic state is given if it's over 4 meV lower, so where moments are just setting in, a traction can be too high by a few per cent of the peak. PBEsol and r²SCAN+rVV10 repeated the key energies, and the traction at r²SCAN's peak, as single points on its structures, strained to their own lattices, but for r²SCAN+rVV10, which is on r²SCAN's. HSE06 repeated the relaxed work on the unstrained structures and 16 k-points, with r²SCAN's change to the finer mesh added. The other functionals had the starting moments of r²SCAN's magnetic states, and tried no others. Bader's charges are from critic2. Neighbours are listed out to 2.51 Å, or to 1.22 times the nearest one's distance if that is more, and gaps are those on the k-mesh. There is no spin–orbit coupling, zero-point motion or temperature.", "known_errors": "On the cases calculated so far, the main method missed its check against published measurements, most of them taken from abstracts or at second hand: Griffith's toughness was off by 31% (0.18 MPa√m) at the median of 37 measured planes of brittle crystals, and too low in 25, and the order was right in 92% of the pairs whose measurements differ by over 30%. The plane of lowest toughness was one that is seen to cleave most readily in 36 of 47 crystals. In a sample of planes, a finer k-mesh or a thicker slab moved the work by under 1%, but by 3% where a face reconstructs deeply. Single points in a second code, our DFT code, on the same structures gave most works within 2%, and all within about 4%. With dispersion a slab still attracts its images: twice the vacuum raised such functionals' works by up to 0.013 J/m², which is 3% of a layered crystal's. A harder search of the wider cells was then added wherever a wider form competes, except in metallic elements, but such a plane may have a still lower one. The traction is that of the cut of the lowest rigid work, and on the learned potential another cut's peak is over 10% lower in 4% of planes.", "rigid_work_of_separation_J_per_m2": {"r2SCAN": 3.52, "PBEsol": 3.13, "r2SCAN+rVV10": 3.96}, "relaxed_work_of_separation_J_per_m2": {"r2SCAN": 2.9, "PBEsol": 2.54, "r2SCAN+rVV10": 3.35, "HSE06": 2.63}, "agreement_on_the_lowest_work": "The methods span 0.81 J/m², or 28% of their mean size.", "peak_traction_GPa": {"r2SCAN": 27.5, "PBEsol": 24.8, "r2SCAN+rVV10": 28.9}, "agreement_on_the_traction": "The methods span 4.1 GPa, or 15% of their mean size.", "opening_at_the_peak_r2SCAN_ang": 0.49, "Griffith_toughness_r2SCAN_MPa_sqrt_m": [0.82, 0.84], "stiffness_along_the_normal_r2SCAN_GPa": 251, "cut": {"bonds_broken_in_the_cell": "2 Sn–O of 2.06 Å", "outermost_atoms": "1 O on both faces", "gap_between_its_atomic_planes_ang": 0.53, "bonds_broken_per_nm2": 13.1, "rigid_work_per_broken_bond_r2SCAN_eV": 1.68}, "perfect_crystal_r2SCAN": {"space_group": "P4_2/mnm (136)", "conventional_cell_to_which_the_indices_refer": {"a_ang": 4.762, "c_ang": 3.203}, "gap_eV": 1.73, "atoms": [{"element": "O", "neighbours_ang": "3 Sn at 2.065", "bader_charge_e": -1.3}, {"element": "Sn", "neighbours_ang": "6 O at 2.065", "bader_charge_e": 2.6}]}, "rigid_opening_r2SCAN": {"columns": ["opening_ang", "energy_J_per_m2", "traction_GPa", "gap_eV"], "rows": ["0 | 0.0 | -0.02 | 1.73", "0.15 | 0.134 | 16.3 | 1.66", "0.3 | 0.448 | 24.6 | 1.59", "0.45 | 0.843 | 27.3 | 1.56", "0.49 | 0.953 | 27.5 | 1.56", "0.6 | 1.253 | 26.8 | 1.56", "0.8 | 1.757 | 23.3 | 1.57", "1.05 | 2.272 | 17.9 | 1.57", "1.4 | 2.773 | 11.1 | 1.6", "1.9 | 3.17 | 5.25 | 1.6", "2.6 | 3.404 | 1.95 | 1.66", "3.6 | 3.502 | 0.49 | 1.71", "apart | 3.524 | – | 1.74"]}, "starts_on_the_coarser_mesh_r2SCAN": [{"start": "the rigid cut", "cut": {"bonds_broken_in_the_cell": "4 Sn–O of 2.07 Å", "outermost_atoms": "1 O on both faces", "shape": "the sides interlock by 0.53 Å"}, "work_J_per_m2": 7.31, "ended": "with atoms on other sites"}, {"start": "the rigid cut", "work_J_per_m2": 2.9, "ended": "as the one given"}, {"start": "another start's end, with its atoms renumbered", "work_J_per_m2": 7.31}, {"start": "the potential's lowest", "work_J_per_m2": 2.9}, {"start": "a shake of the best", "work_J_per_m2": 2.9}], "relaxed_slab_r2SCAN": {"slab_gap_eV": 1.98, "ionisation_energy_of_the_highest_filled_level_which_may_be_a_surface_state_eV": 8.4, "outermost_atoms_of_either_face": [{"element": "O", "depth_ang": 0.0, "moved_outwards_ang": 0.13, "moved_sideways_ang": 0.26, "neighbours_ang": "2 Sn at 1.999", "bader_charge_e": -1.16}, {"element": "Sn", "depth_ang": 1.03, "moved_outwards_ang": 0.02, "moved_sideways_ang": 0.06, "neighbours_ang": "2 O at 1.999, 1 O at 2.027, 2 O at 2.130", "bader_charge_e": 2.45}, {"element": "O", "depth_ang": 1.9, "moved_outwards_ang": 0.09, "moved_sideways_ang": 0.12, "neighbours_ang": "1 Sn at 2.041, 2 Sn at 2.130", "bader_charge_e": -1.27}], "structure": {"cell_ang": [[3.203, 0.0, 0.0], [0.0, 4.762, 0.0], [0.0, 0.0, 31.0]], "atoms_ang": ["O -1.601 0.666 6.118", "Sn 0.000 0.063 7.152", "O -1.601 3.715 8.013", "O 0.000 1.412 8.665", "Sn -1.601 2.380 9.557", "O 0.000 3.314 10.471", "O -1.601 0.929 11.019", "Sn 0.000 0.000 11.937", "O -1.601 3.836 12.859", "O 0.000 1.457 13.393", "Sn -1.601 2.381 14.317", "O 0.000 3.305 15.242", "O -1.601 0.924 15.774", "Sn 0.000 0.000 16.698", "O -1.601 3.838 17.623", "O 0.000 1.455 18.157", "Sn -1.601 2.382 19.079", "O 0.000 3.310 19.997", "O -1.601 0.933 20.545", "Sn 0.000 -0.001 21.458", "O -1.601 3.793 22.351", "O 0.000 1.334 23.002", "Sn -1.601 2.444 23.864", "O 0.000 3.047 24.898"]}}, "run_times": ["r²SCAN relaxation of the crystal, in VASP (6 atoms): 297 s on 16 vCPUs (AMD EPYC).", "a search of cuts and their faces on the learned potential PET-MAD (24 atoms): 214 s on 16 vCPUs (AMD EPYC).", "r²SCAN relaxation of a slab, in VASP, 4 runs (24 atoms): 568 to 4,284 s each on 16 vCPUs (AMD EPYC, Intel Xeon).", "r²SCAN relaxation of a slab, from a shake, in VASP (24 atoms): 1,828 s on 16 vCPUs (Intel Xeon).", "r²SCAN single point of a slab, in VASP, 5 runs (24 atoms): 272 to 1,319 s each on 16 vCPUs (AMD EPYC, Intel Xeon).", "r²SCAN single point of the closed cell, in VASP, 2 runs (24 atoms): 133 to 358 s each on 16 vCPUs (Intel Xeon).", "r²SCAN single point of a partly opened cut, in VASP, 11 runs (24 atoms): 208 to 1,090 s each on 16 vCPUs (AMD EPYC, Intel Xeon).", "PBEsol relaxation of the crystal, in VASP (6 atoms): 64 s on 16 vCPUs (AMD EPYC).", "PBEsol single point of the closed cell, in VASP (24 atoms): 127 s on 16 vCPUs (Intel Xeon).", "PBEsol single point of a slab, in VASP, 2 runs (24 atoms): 239 to 394 s each on 16 vCPUs (AMD EPYC).", "PBEsol single point of a partly opened cut, in VASP (24 atoms): 251 s on 16 vCPUs (AMD EPYC).", "r²SCAN+rVV10 single point of the closed cell, in VASP (24 atoms): 178 s on 16 vCPUs (Intel Xeon).", "r²SCAN+rVV10 single point of a slab, in VASP, 2 runs (24 atoms): 427 to 904 s each on 16 vCPUs (AMD EPYC).", "r²SCAN+rVV10 single point of a partly opened cut, in VASP (24 atoms): 465 s on 16 vCPUs (AMD EPYC).", "HSE06 single point of the closed cell, in VASP (24 atoms): 3,945 s on 32 vCPUs (AMD EPYC).", "HSE06 single point of a slab, in VASP (24 atoms): 4,437 s on 32 vCPUs (Intel Xeon).", "a search of faces in a wider cell on the learned potential PET-MAD, 8 runs (48 to 96 atoms): 799 to 9,130 s each on 16 vCPUs (AMD EPYC, Intel Xeon).", "r²SCAN phonons and stiffness of the unstrained crystal, in VASP (24 atoms): 916 s on 32 vCPUs (AMD EPYC)."]}